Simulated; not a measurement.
{"formula": "GaGeI3", "space_group": "Cmcm", "property": "effective masses", "method": {"name": "r²SCAN+rVV10 without spin–orbit coupling or phonons, as the bare bands' conductivity masses, averaged over each edge's carriers at 300 K", "program": "The DFT code and BoltzTraP2 26.3.1", "known_error": "In our tests against HSE06 with spin–orbit coupling, r²SCAN's mean masses were 8% off for the electrons of 12 semiconductors and 13% off for the holes of nine, which were mostly too light."}, "notes": ["A carrier's mass is the harmonic mean over directions.", "The distance to the next band is the least at one k-point, among the states within 0.1 eV of the edge.", "Spin–orbit coupling on its heavy atoms can change the masses markedly.", "Coordinates of k are in the reciprocal axes of the conventional cell.", "The remaining notes are on the crystal's structure and ground state.", "The gap of a halide in r²SCAN+rVV10 is typically 25 to 35% too narrow, by our tests."], "caution": "The crystal's structure or ground state is in some doubt; see the notes after the results.", "structure": {"cell": {"a": 4.308, "b": 14.09, "c": 11.082}, "sites": [["Ga", "4c", 0, 0.2539, 0.25], ["Ge", "4a", 0, 0, 0], ["I", "4c", 0, 0.9221, 0.25], ["I", "8f", 0, 0.3605, 0.5606]], "relaxed_in": "r²SCAN+rVV10", "starting_structure": "a guess, made by putting other elements into a known structure and scaling its cell"}, "values": {"electron_mass_mₑ": 0.35, "electron_masses_by_direction_mₑ": {"along a": 0.22, "along c": 0.48, "along b": 0.49}, "electron_density_of_states_mass_mₑ": 0.58, "effective_density_of_conduction_states_at_300_K_per_cm3": 1.1e+19, "conduction_bottom_at": "zone-boundary point k = (0, 1, 0)", "distance_to_the_next_conduction_band_eV": 0.12, "hole_mass_mₑ": 0.46, "hole_masses_by_direction_mₑ": {"along a": 0.38, "along c": 0.44, "along b": 0.63}, "hole_density_of_states_mass_mₑ": 0.7, "effective_density_of_valence_states_at_300_K_per_cm3": 1.5e+19, "valence_top_at": "near k = (0.22, 0, 0)", "distance_to_the_next_valence_band_eV": 0.26}, "ground_state": {"method": "r²SCAN+rVV10", "program": "dft", "energy_above_hull_meV_per_atom": 155, "magnetic_order": "none"}, "notes_on_the_results": {"notes": ["The remaining notes are on the crystal's structure and ground state.", "Another structure of this formula, one built by analogy in space group Pnma, lies 7 meV per atom below the crystal."]}, "run_times": {"this_property": ["r²SCAN+rVV10 single point with band energies, 2 runs (10 atoms, 24 k-points): 4 s (bands at 1 k-point) and 8 s (bands at 42 k-points) on 4 vCPUs (AMD EPYC).", "r²SCAN+rVV10 single point with band energies, 5 runs (10 atoms, 24 k-points): from 8 s (bands at 243 k-points) to 99 s (bands at 320 k-points) on 16 vCPUs, summing to 2.9 min.", "BoltzTraP2, band interpolation and Boltzmann transport (10 atoms, 5 bands, 718 irreducible k-points): 15 s on 4 vCPUs (Intel Xeon).", "Together these used 48 vCPU-minutes."]}}